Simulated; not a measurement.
{"formula": "Fe5NiSi2", "space_group": "P-4m2", "property": "plasma frequency and Fermi velocity", "method": {"name": "r²SCAN", "program": "The DFT code and BoltzTraP2 26.3.1", "known_error": "In our tests on 28 metals, its plasma frequencies missed the measured ones by 13% in the median and were mostly too high, most of all in the magnets Fe and FeSn, at 1.7 and 2.6 times the measured."}, "notes": ["BoltzTraP2 interpolated the bands from 1326 irreducible k-points. The sums over the Fermi surface are at 300 K, without spin–orbit coupling. The plasma frequency is Drude's, unscreened. All electrons are taken to have one mean free path λ, which isn't calculated. Correlations that make electrons heavier are left out.", "These are the figures of the magnetic order that is given, and can change much with that order.", "The remaining notes are on the crystal's structure and ground state.", "r²SCAN can give a metal moments that are too large, or that the real one lacks, and can choose the wrong order."], "structure": {"cell": {"a": 3.98, "c": 5.596}, "sites": [["Fe", "1a", 0, 0, 0], ["Fe", "1b", 0.5, 0.5, 0], ["Fe", "1c", 0.5, 0.5, 0.5], ["Fe", "2g", 0, 0.5, 0.244], ["Ni", "1d", 0, 0, 0.5], ["Si", "2g", 0, 0.5, 0.7456]], "relaxed_in": "r²SCAN", "starting_structure": "a guess, made by putting other elements into another crystal's structure, and relaxing or resizing it with learned potentials"}, "values": {"plasma_frequency_eV": 5.53, "rms_fermi_velocity_1e5_m_per_s": 4.68, "resistivity_times_mean_free_path_1e-16_ohm_m2": 9.57, "lowest_plasma_frequency_eV": 5.34, "highest_plasma_frequency_eV": 5.63, "resistivity_times_mean_free_path_along_best_axis_1e-16_ohm_m2": 9.54, "resistivity_times_mean_free_path_along_worst_axis_1e-16_ohm_m2": 9.64, "spin_polarisation_of_current_percent": 77}, "ground_state": {"method": "r²SCAN", "program": "dft", "energy_above_hull_meV_per_atom": 0, "magnetic_order": "ferromagnetic"}, "notes_on_the_results": {"notes": ["The plasma frequency is 5.63 eV in the ab plane and 5.34 along c, with a root mean square of 5.53.", "The resistivity times λ is 9.54 × 10⁻¹⁶ Ω m² in the ab plane and 9.64 along c, with a harmonic mean of 9.57.", "The mean plasma frequency is 5.20 eV for the majority spin and 1.88 eV for the minority spin, which add in squares. In these sums the two spins have 0.19 and 0.41 states per eV and atom, with root-mean-square velocities of 7.83 and 1.93 × 10⁵ m/s. With one relaxation time, the current's spin polarisation is 77%, in favour of the majority spin."]}, "run_times": {"this_property": ["r²SCAN single point with band energies, 9 runs (8 atoms, 972 k-points, spin-polarised): from 15 s (bands at 90 k-points) to 32 s (bands at 320 k-points) on 16 vCPUs (AMD EPYC), summing to 3.7 min.", "BoltzTraP2, band interpolation and Boltzmann transport, 4 runs (8 atoms, 10 bands): from 20 s (220 irreducible k-points) to 37 s (1,326 irreducible k-points) on 4 vCPUs (Intel Xeon), summing to 99 s.", "Together these used 66 vCPU-minutes."]}}